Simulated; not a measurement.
{"material": "amorphous Ge₃₈As₁₀Si₁₀Se₄₂", "family": "chalcogenide glasses", "design": {"Ge": 38, "As": 10, "Sb": 0, "Si": 10, "Ga": 0, "chalcogens": {"Se": 100}}, "nominal_atomic_percent": {"Ge": 38, "As": 10, "Si": 10, "Se": 42.0}, "method": "One small cell of this glass, which a learned potential quenched from the melt. r²SCAN-D3 in the DFT code relaxed the atoms without spin, in a cell whose volume the potential had set, and HSE06 was run on the result. A gap lies between a cell's highest filled and lowest empty levels at Γ. The gap without tail states leaves about four orbitals per hundred atoms out of each band. The formation energy is from the elements' crystals, with no correction. The quench is many orders of magnitude faster than any real melt's, and the glass has no hydrogen or pores, so a deposited film may be denser or lighter. This composition may crystallise or unmix when it is really melted. In tests r²SCAN-D3 lowered the potential's resting cells by 20 to 75 meV/atom, so the potential's structures are approximate.", "check_against_measurements": "None of these values has been checked against measurements.", "atoms_in_the_cell": {"As": 8, "Ge": 30, "Se": 33, "Si": 8}, "shows_crystalline_order": false, "formation_energy_ev_per_atom": -0.137, "r2scan_gap_ev": 1.185, "r2scan_gap_without_tail_states_ev": 1.752, "hse06_gap_ev": 1.522, "hse06_gap_without_tail_states_ev": 2.142, "relaxation": {"converged": true, "steps": 31, "energy_change_ev": -3.212, "largest_force_left_ev_per_angstrom": 0.059}, "structure_from_the_learned_potential": {"cubic_cell_side_angstrom": 12.873, "positions_angstrom": {"As": [[4.618, 0.553, 11.14], [7.444, 2.419, 2.665], [11.78, 6.59, 2.113], [4.414, 1.92, 9.061], [5.497, 4.069, 9.699], [8.86, 11.962, 1.679], [0.536, 8.823, 11.416], [9.024, 0.741, 5.992]], "Ge": [[2.547, 7.944, 12.621], [6.37, 3.447, 4.632], [10.816, 12.134, 8.873], [10.285, 8.728, 11.03], [7.159, 5.808, 4.596], [11.952, 8.701, 7.414], [5.044, 7.241, 4.596], [8.022, 8.995, 12.148], [12.294, 3.931, 2.225], [10.853, 6.196, 12.626], [6.758, 12.812, 2.677], [9.08, 9.75, 2.785], [9.514, 1.935, 3.901], [1.158, 0.797, 9.524], [7.574, 4.129, 8.353], [12.396, 9.85, 5.134], [11.087, 0.51, 2.52], [2.14, 10.42, 2.218], [7.333, 2.36, 6.632], [8.617, 4.348, 1.54], [3.765, 3.934, 4.436], [7.392, 11.296, 12.636], [11.461, 8.982, 2.978], [11.693, 0.488, 12.175], [1.697, 4.051, 11.313], [9.376, 5.932, 3.305], [1.876, 6.664, 1.865], [0.263, 2.745, 6.114], [4.442, 9.37, 11.841], [7.313, 12.113, 5.002]], "Se": [[1.101, 4.871, 4.841], [7.942, 8.056, 1.523], [10.284, 4.053, 4.733], [11.915, 12.305, 4.853], [4.808, 2.236, 12.873], [7.37, 6.264, 7.072], [1.591, 7.604, 7.758], [4.215, 5.837, 2.782], [6.228, 8.06, 10.942], [2.052, 0.03, 2.423], [10.6, 3.675, 0.237], [2.262, 1.187, 5.886], [3.661, 10.39, 9.78], [5.174, 10.92, 0.641], [1.234, 3.84, 8.164], [11.132, 6.549, 6.518], [3.122, 6.23, 10.875], [10.551, 11.281, 11.186], [1.649, 4.325, 1.032], [12.61, 10.34, 1.43], [7.075, 5.214, 12.826], [0.462, 11.391, 8.486], [9.39, 8.87, 8.681], [8.289, 1.948, 11.39], [8.11, 9.834, 4.978], [12.503, 5.467, 10.669], [4.226, 5.451, 6.473], [5.192, 12.242, 6.162], [11.623, 1.492, 9.837], [1.95, 10.275, 4.904], [7.394, 12.1, 8.948], [9.475, 5.007, 9.549], [1.296, 12.533, 11.839]], "Si": [[1.153, 7.063, 9.992], [6.468, 3.312, 11.729], [6.979, 0.13, 10.997], [6.054, 0.723, 7.778], [1.522, 10.714, 10.424], [9.437, 6.673, 7.998], [1.346, 12.502, 4.517], [1.981, 5.481, 6.854]]}}, "structure_relaxed_by_dft": {"cubic_cell_side_angstrom": 12.873, "positions_angstrom": {"As": [[4.673, 0.54, 11.093], [7.461, 2.292, 2.866], [11.448, 6.671, 2.428], [4.542, 1.939, 9.043], [5.762, 4.031, 9.659], [8.53, 12.072, 1.535], [0.68, 8.775, 11.657], [9.141, 0.686, 6.015]], "Ge": [[2.669, 7.723, 12.78], [6.393, 3.546, 4.706], [11.011, 11.758, 8.598], [10.467, 8.665, 11.724], [7.173, 5.938, 4.769], [10.612, 9.532, 6.379], [4.994, 7.338, 4.722], [7.992, 8.861, 12.343], [12.23, 4.104, 2.611], [10.651, 6.147, 0.051], [6.41, 12.786, 2.621], [9.034, 9.85, 2.522], [9.623, 1.85, 3.915], [1.306, 0.522, 8.699], [7.789, 4.065, 8.243], [12.095, 10.017, 4.269], [11.833, 1.306, 2.759], [1.45, 11.304, 1.274], [7.429, 2.311, 6.577], [8.521, 4.161, 1.7], [3.831, 3.926, 4.439], [7.198, 11.15, 12.645], [11.404, 9.337, 1.869], [11.799, 0.274, 11.993], [1.6, 3.922, 11.775], [9.328, 5.754, 3.47], [2.035, 6.689, 2.246], [0.138, 2.782, 6.339], [4.481, 9.142, 11.858], [7.408, 12.19, 4.897]], "Se": [[0.889, 4.924, 5.085], [7.58, 8.103, 1.754], [10.147, 3.981, 4.977], [12.098, 12.568, 4.759], [4.854, 2.26, 12.756], [7.492, 6.306, 7.24], [1.253, 7.407, 8.044], [4.383, 5.879, 2.789], [6.305, 7.87, 11.022], [2.355, 0.356, 2.555], [10.624, 3.522, 0.593], [2.226, 1.01, 6.122], [3.805, 10.211, 9.801], [4.924, 10.802, 0.626], [1.315, 3.696, 8.381], [10.919, 7.061, 6.073], [3.071, 5.922, 11.054], [10.533, 11.251, 11.086], [1.614, 4.37, 1.364], [11.777, 12.02, 1.436], [7.22, 5.1, 12.825], [0.656, 10.845, 8.394], [9.95, 8.581, 9.152], [8.383, 1.749, 11.508], [8.4, 9.869, 4.915], [12.463, 5.393, 11.095], [4.18, 5.446, 6.535], [5.315, 12.187, 6.149], [11.822, 1.216, 8.95], [1.692, 10.142, 4.58], [7.441, 12.066, 8.931], [9.916, 4.703, 9.142], [1.456, 12.498, 11.739]], "Si": [[1.107, 6.922, 10.262], [6.631, 3.219, 11.687], [6.995, 12.864, 11.001], [6.12, 0.703, 7.763], [1.662, 10.554, 10.434], [9.735, 6.672, 7.963], [1.52, 12.422, 4.506], [1.905, 5.407, 7.043]]}}, "run_times": ["a learned potential's quench at 0.5 K/ps in LAMMPS, 4 melts to a run, 4 runs (400 atoms): 5,309 to 6,534 s each on 4 vCPUs (AMD EPYC, Intel Xeon).", "a learned potential's quench of 6 small cells in LAMMPS (79 atoms): 223 s on 4 vCPUs (AMD EPYC).", "r²SCAN-D3 relaxation, 6 runs (79 to 81 atoms): 103 to 330 s each on 16 vCPUs (AMD EPYC, Intel Xeon).", "r²SCAN-D3 single point, 6 runs (79 to 81 atoms): 8 to 19 s each on 16 vCPUs (AMD EPYC).", "HSE06 single point, 6 runs (79 to 81 atoms): 22 to 61 s each on 16 vCPUs (AMD EPYC, Intel Xeon)."]}